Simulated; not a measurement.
{"material": "R3m BaTiO₃(11-20) on Fm-3m PbS(100)", "family": "junctions of semiconductors and insulators", "design": {"substrate": "PbS", "film": "BaTiO3 R3m", "fit": 1}, "method": "One abrupt interface between two stoichiometric slabs in vacuum, at 0 K, with the film strained to the substrate. Indices are on the axes of each space group's standard setting. Each crystal was relaxed beforehand in r²SCAN+rVV10 in VASP. The learned potential PET-MAD ranked its faces and endings, and with D3 chose the arrangement, and but for magnetic metals and some other magnets set the film's thinning and inner displacements and each slab's far face, which DFT holds as they are. r²SCAN+rVV10 in our DFT code (PAW, 480 eV, dipole correction) relaxed up to 6 Å on each side of the interface, and the same atoms of each slab alone, for up to three pairs of endings. The values are those of the pair with the highest work of separation less the cost of its two cuts, which is the potential's less what the bare slabs gain in DFT. Band edges are those of the unstrained bulk crystals in HSE06, plus any spin–orbit shift, lined up by the atoms' potentials in each slab's middle, and followed to the interface along any field there. The spin–orbit shifts of PbS are HSE06's own, on that build. They're how far the whole zone's edges move, against the mean potential, when the coupling is turned on. The spin–orbit shifts of BaTiO₃ are from r²SCAN in VASP.", "check_against_measurements": {"summary": "The valence offsets were compared with published measurements on 103 pairs, whatever face was measured, and the conduction offsets on 40, many of them derived from measured gaps. They were 0.91 and 0.93 eV off (root mean square). Half of the valence offsets were within 0.38 eV, but 19 missed by over 1 eV, and the worst by 3.9 eV. Sorted afterwards, those with a face that is said to be made neutral by a partly filled plane, or with a warning of a field, did no better than predicting no change, and those with a gap of over 6 eV were about 1.2 eV off. The work and the dipole are unchecked. About a fifth of the library was added after this comparison: most of its magnets, ordered alloys and semimetals, every crystal of over 24 atoms, and those with Pr, Nd or a noble gas.", "properties": {"valence offset": {"bar": "missed, with a mean error in a change of 0.92 eV, against a bar of 0.35 and 1.76 for predicting no change", "least_change_taken_as_resolved": "0.95 eV"}, "conduction offset": {"bar": "missed, with a mean error in a change of 0.70 eV, against a bar of 0.35 and 1.42 for predicting no change", "least_change_taken_as_resolved": "0.95 eV"}}}, "known_limit": "Our DFT code often warns that a k-mesh, which is shifted off Γ, lacks the crystal's symmetry. For 107 bulk crystals with that warning, the HSE06 gaps were within 0.1 eV of VASP's. Its effect on the slabs is untested.", "warnings": ["Nothing tests how far the two crystals would react in time, or whether this interface could be grown. Other faces, endings or oxygen contents can give very different values."], "caution": "Some of these results are doubtful; see the notes after them.", "substrate": {"formula": "PbS", "space_group": "Fm-3m", "lattice_lengths_A": [5.944, 5.944, 5.944], "face": "(100)", "cells_in_the_ending": 1, "outer_planes_before_relaxing": "PbS, PbS at 3.0 Å", "on_the_relaxed_bare_face": "each element's outermost atom lies at a depth of 0.0 Å for Pb and 0.0 Å for S", "hse06_gap_eV": 0.3, "r2scan_rvv10_gap_without_spin_orbit_coupling_eV": 0.59, "spin_orbit_coupling_included": true, "bare_ionisation_energy_eV": 4.41, "bare_electron_affinity_eV": 4.1}, "film": {"formula": "BaTiO3", "space_group": "R3m", "lattice_lengths_A": [5.654, 5.654, 6.944], "face": "(11-20)", "cells_in_the_ending": 1, "outer_planes_before_relaxing": "O, BaTiO at 1.4 Å, O₂ at 2.8 Å (the cut goes through a plane of O₂, and leaves it partly filled, with O)", "on_the_relaxed_bare_face": "each element's outermost atom lies at a depth of 0.0 Å for O, 1.1 Å for Ba and 1.2 Å for Ti", "note": "The lattice lengths are the unstrained crystal's, and the bare levels the strained film's.", "hse06_gap_eV": 3.67, "r2scan_rvv10_gap_without_spin_orbit_coupling_eV": 2.6, "spin_orbit_coupling_included": true, "bare_ionisation_energy_eV": 6.9, "bare_electron_affinity_eV": 3.23}, "fit": "3 cells of BaTiO₃(11-20) on 4 of PbS(100), with [1-102] along [001], in 70.7 Å² and 169 atoms; the film is strained by +4.9% and −1.0% in the plane and +0.4% along its normal", "values": {"valence_offset_eV": -2.52, "conduction_offset_eV": 0.85, "work_of_separation_J_per_m2": 0.53, "shortest_distance_across_A": 2.42, "interface_dipole_eV": -0.02, "alignment": "straddling (type I), with the lower conduction edge in PbS and the higher valence edge in PbS"}, "standard_errors": {}, "definitions": {"valence_offset_eV": "The film's valence edge less the substrate's.", "conduction_offset_eV": "The film's conduction edge less the substrate's.", "work_of_separation_J_per_m2": "The energy to part the interface into two relaxed slabs, with the film still strained.", "shortest_distance_across_A": "The shortest distance between an atom of the substrate and one of the film.", "interface_dipole_eV": "How far joining raises the film's levels against the substrate's, from where a common vacuum level puts them."}, "search": ["the learned potential PET-MAD, with D3's dispersion, relaxed 32 placings, and has a work of separation of 0.55 J/m² for this one", "PbS ends, before relaxing and in one cell of its face, in PbS, PbS at 3.0 Å", "BaTiO₃ ends, before relaxing and in one cell of its face, in O, BaTiO at 1.4 Å, O₂ at 2.8 Å (the cut goes through a plane of O₂, and leaves it partly filled, with O)"], "other_endings": [], "bonding": "shortest distance across 2.42 Å (O–Pb, the film's atom first); contacts within 1.17 times their covalent radii and 0.7 Å of both atoms' shortest: O–Pb 2.8 per nm² at 2.42–2.43 Å, Ti–S 1.4 per nm² at 2.75 Å, Ba–S 5.7 per nm² at 3.41–3.53 Å", "structure": {"cell_A": [[4.203, 4.203, 0.0], [-8.407, 8.407, 0.0], [0.0, 0.0, 56.0]], "symbols": "Pb S Pb S Pb S Pb S Pb S Pb S Pb S Pb S Pb S Pb S Pb S Pb S Pb S Pb S Pb S Pb S Pb S Pb S Pb S Pb S Pb S Pb S Pb S Pb S Pb S Pb S Pb S Pb S Pb S Pb S Pb S Pb S O Ba Ti O O O Ba Ti O O O Ba Ti O O O Ba Ti O O O Ba Ti O O O Ba Ti O O O Ba Ti O O O Ba Ti O O O Ba Ti O O O Ba Ti O O O Ba Ti O O O Ba Ti O O O Ba Ti O O O Ba Ti O O O Ba Ti O O O Ba Ti O O O Ba Ti O O O Ba Ti O O O Ba Ti O O O Ba Ti O O O Ba Ti O O", "substrate_atoms": 64, "positions_from_the_learned_potential_A": [[-2.1, 6.31, 6.8], [-4.2, 4.21, 6.85], [-4.2, 4.2, 9.63], [-2.1, 6.3, 9.58], [-2.1, 6.3, 12.73], [-4.2, 4.2, 12.73], [0.0, 8.41, 15.71], [-2.1, 6.3, 15.71], [-2.1, 6.3, 18.68], [0.0, 8.41, 18.68], [0.0, 8.41, 21.65], [-2.1, 6.3, 21.65], [-2.05, 6.29, 24.73], [-4.21, 4.22, 24.64], [-4.12, 4.43, 27.79], [-1.93, 6.1, 27.48], [-6.3, 6.31, 6.8], [-4.2, 8.41, 6.85], [-4.2, 8.4, 9.63], [-6.3, 6.3, 9.58], [-6.3, 6.3, 12.73], [-4.2, 8.41, 12.73], [-4.2, 8.41, 15.71], [-6.3, 6.3, 15.71], [-2.1, 10.51, 18.68], [-4.2, 8.41, 18.68], [-4.2, 8.41, 21.65], [-2.1, 10.51, 21.65], [-2.14, 10.4, 24.73], [-4.28, 8.3, 24.76], [-4.53, 8.24, 27.56], [-2.13, 10.33, 27.51], [-6.3, 10.51, 6.8], [0.01, 0.01, 6.85], [-8.4, 8.4, 9.63], [-6.3, 10.51, 9.58], [2.1, 2.1, 12.73], [0.0, 0.0, 12.73], [0.0, 0.0, 15.71], [2.1, 2.1, 15.71], [-6.3, 10.51, 18.68], [0.0, 0.0, 18.68], [0.0, 0.0, 21.65], [-6.3, 10.51, 21.65], [-6.3, 10.49, 24.67], [-0.06, 0.08, 24.82], [4.01, 4.14, 27.75], [-6.15, 10.44, 27.47], [-2.1, 2.1, 6.8], [0.01, 4.21, 6.85], [0.0, 4.2, 9.63], [-2.1, 2.1, 9.58], [-2.1, 2.1, 12.73], [0.0, 4.2, 12.73], [-0.0, 4.2, 15.71], [-2.1, 2.1, 15.71], [2.1, 6.3, 18.68], [-0.0, 4.2, 18.68], [-0.0, 4.2, 21.65], [-2.1, 2.1, 21.65], [2.05, 6.28, 24.52], [0.13, 4.29, 24.51], [-0.3, 3.79, 27.53], [1.55, 5.36, 28.61], [-3.38, 5.9, 49.2], [-3.76, 8.32, 48.1], [-4.28, 5.0, 48.03], [-6.01, 6.06, 48.1], [-3.52, 5.74, 46.57], [-1.48, 7.78, 46.66], [-5.91, 6.18, 45.2], [-2.34, 6.98, 45.24], [-3.86, 8.19, 45.24], [-1.45, 7.81, 43.84], [-3.55, 5.71, 43.76], [-3.8, 8.29, 42.38], [-4.45, 4.87, 42.38], [-5.96, 6.07, 42.38], [-3.55, 5.71, 41.0], [-1.45, 7.82, 40.92], [-5.9, 6.19, 39.54], [-2.34, 6.98, 39.54], [-3.85, 8.17, 39.54], [-1.45, 7.81, 38.16], [-3.55, 5.71, 38.08], [-3.8, 8.29, 36.7], [-4.45, 4.87, 36.7], [-5.96, 6.07, 36.7], [-3.54, 5.71, 35.34], [-1.42, 7.81, 35.21], [-5.94, 6.19, 33.95], [-2.33, 6.96, 33.86], [-3.82, 8.17, 33.84], [-1.45, 7.76, 32.39], [-3.53, 5.77, 32.51], [-3.79, 8.26, 31.08], [-4.45, 4.9, 31.25], [-1.9, 10.18, 31.18], [-3.76, 5.65, 29.82], [-6.18, 8.7, 49.2], [1.84, 2.71, 48.1], [-7.08, 7.8, 48.03], [-0.41, 0.45, 48.1], [-6.32, 8.54, 46.57], [-4.29, 10.59, 46.66], [-0.3, 0.58, 45.2], [-5.14, 9.78, 45.24], [1.75, 2.58, 45.24], [-4.25, 10.62, 43.84], [-6.35, 8.52, 43.76], [1.8, 2.69, 42.38], [-7.25, 7.68, 42.38], [-0.35, 0.47, 42.38], [-6.35, 8.51, 41.0], [-4.25, 10.62, 40.92], [-0.3, 0.58, 39.54], [-5.15, 9.78, 39.54], [1.75, 2.57, 39.54], [-4.25, 10.62, 38.16], [-6.35, 8.52, 38.08], [1.8, 2.69, 36.7], [-7.25, 7.68, 36.7], [-0.35, 0.47, 36.7], [-6.35, 8.51, 35.34], [-4.25, 10.62, 35.2], [-0.33, 0.58, 33.85], [-5.19, 9.79, 33.83], [1.71, 2.56, 33.84], [-4.34, 10.57, 32.4], [-6.32, 8.51, 32.54], [1.8, 2.69, 30.82], [-7.12, 7.73, 31.12], [-0.33, 0.38, 30.93], [-6.14, 8.48, 29.88], [-0.58, 3.1, 49.2], [-0.96, 5.52, 48.1], [-1.47, 2.2, 48.03], [-3.21, 3.26, 48.1], [-0.72, 2.94, 46.57], [1.32, 4.98, 46.66], [-3.1, 3.38, 45.2], [0.46, 4.18, 45.24], [-1.06, 5.39, 45.24], [1.36, 5.01, 43.84], [-0.75, 2.91, 43.76], [-1.0, 5.49, 42.38], [-1.64, 2.07, 42.38], [-3.15, 3.27, 42.38], [-0.74, 2.91, 41.0], [1.35, 5.01, 40.92], [-3.1, 3.39, 39.54], [0.46, 4.17, 39.54], [-1.05, 5.37, 39.54], [1.36, 5.01, 38.16], [-0.75, 2.91, 38.08], [-1.0, 5.49, 36.7], [-1.64, 2.07, 36.7], [-3.15, 3.27, 36.7], [-0.76, 2.89, 35.33], [1.35, 5.0, 35.16], [-3.07, 3.34, 33.89], [0.45, 4.15, 33.78], [-1.08, 5.36, 33.81], [1.29, 4.93, 32.34], [-0.77, 2.85, 32.43], [-1.01, 5.51, 30.88], [-1.63, 2.15, 30.96], [-3.22, 3.25, 31.09], [-0.67, 3.1, 29.8]], "relaxed_positions_A": [[-2.1, 6.31, 6.8], [-4.2, 4.21, 6.85], [-4.2, 4.2, 9.63], [-2.1, 6.3, 9.58], [-2.1, 6.3, 12.73], [-4.2, 4.2, 12.73], [0.0, 8.41, 15.71], [-2.1, 6.3, 15.71], [-2.1, 6.3, 18.68], [0.0, 8.41, 18.68], [0.0, 8.41, 21.65], [-2.1, 6.3, 21.65], [-2.04, 6.3, 24.71], [-4.2, 4.23, 24.64], [-4.1, 4.44, 27.77], [-1.91, 6.1, 27.5], [-6.3, 6.31, 6.8], [-4.2, 8.41, 6.85], [-4.2, 8.4, 9.63], [-6.3, 6.3, 9.58], [-6.3, 6.3, 12.73], [-4.2, 8.41, 12.73], [-4.2, 8.41, 15.71], [-6.3, 6.3, 15.71], [-2.1, 10.51, 18.68], [-4.2, 8.41, 18.68], [-4.2, 8.41, 21.65], [-2.1, 10.51, 21.65], [-2.15, 10.4, 24.69], [-4.27, 8.31, 24.74], [-4.5, 8.26, 27.54], [-2.1, 10.34, 27.48], [-6.3, 10.51, 6.8], [0.01, 0.01, 6.85], [-8.4, 8.4, 9.63], [-6.3, 10.51, 9.58], [2.1, 2.1, 12.73], [0.0, 0.0, 12.73], [0.0, 0.0, 15.71], [2.1, 2.1, 15.71], [-6.3, 10.51, 18.68], [0.0, 0.0, 18.68], [0.0, 0.0, 21.65], [-6.3, 10.51, 21.65], [-6.3, 10.5, 24.66], [-0.04, 0.08, 24.79], [4.05, 4.16, 27.68], [-6.14, 10.46, 27.49], [-2.1, 2.1, 6.8], [0.01, 4.21, 6.85], [0.0, 4.2, 9.63], [-2.1, 2.1, 9.58], [-2.1, 2.1, 12.73], [0.0, 4.2, 12.73], [0.0, 4.2, 15.71], [-2.1, 2.1, 15.71], [2.1, 6.3, 18.68], [0.0, 4.2, 18.68], [0.0, 4.2, 21.65], [-2.1, 2.1, 21.65], [2.04, 6.29, 24.52], [0.13, 4.28, 24.51], [-0.31, 3.76, 27.51], [1.54, 5.34, 28.61], [-3.4, 5.88, 49.19], [-3.78, 8.3, 48.09], [-4.3, 4.99, 48.02], [-6.03, 6.04, 48.09], [-3.54, 5.73, 46.56], [-1.51, 7.77, 46.65], [-5.93, 6.17, 45.19], [-2.36, 6.97, 45.23], [-3.88, 8.17, 45.23], [-1.47, 7.8, 43.83], [-3.57, 5.7, 43.75], [-3.82, 8.28, 42.37], [-4.47, 4.86, 42.37], [-5.98, 6.06, 42.37], [-3.57, 5.7, 40.99], [-1.47, 7.8, 40.91], [-5.92, 6.17, 39.53], [-2.37, 6.96, 39.53], [-3.88, 8.16, 39.53], [-1.47, 7.8, 38.15], [-3.57, 5.7, 38.07], [-3.82, 8.28, 36.69], [-4.47, 4.86, 36.69], [-5.98, 6.06, 36.69], [-3.56, 5.7, 35.33], [-1.43, 7.8, 35.21], [-5.95, 6.17, 33.94], [-2.34, 6.95, 33.85], [-3.84, 8.18, 33.84], [-1.46, 7.75, 32.4], [-3.54, 5.77, 32.52], [-3.8, 8.25, 31.08], [-4.44, 4.9, 31.24], [-1.91, 10.19, 31.19], [-3.76, 5.69, 29.83], [-6.2, 8.69, 49.19], [1.82, 2.7, 48.09], [-7.1, 7.79, 48.02], [-0.43, 0.44, 48.09], [-6.34, 8.53, 46.56], [-4.31, 10.57, 46.65], [-0.32, 0.56, 45.19], [-5.16, 9.77, 45.23], [1.72, 2.57, 45.23], [-4.27, 10.6, 43.83], [-6.37, 8.5, 43.75], [1.78, 2.67, 42.37], [-7.27, 7.66, 42.37], [-0.37, 0.45, 42.37], [-6.37, 8.5, 40.99], [-4.27, 10.6, 40.91], [-0.32, 0.57, 39.53], [-5.17, 9.76, 39.53], [1.73, 2.55, 39.53], [-4.27, 10.6, 38.15], [-6.37, 8.5, 38.07], [1.78, 2.67, 36.69], [-7.27, 7.66, 36.69], [-0.37, 0.45, 36.69], [-6.36, 8.5, 35.34], [-4.27, 10.62, 35.2], [-0.34, 0.57, 33.84], [-5.2, 9.79, 33.82], [1.69, 2.55, 33.84], [-4.36, 10.58, 32.39], [-6.33, 8.51, 32.55], [1.79, 2.69, 30.8], [-7.12, 7.72, 31.12], [-0.34, 0.41, 30.96], [-6.15, 8.5, 29.89], [-0.6, 3.08, 49.19], [-0.98, 5.5, 48.09], [-1.5, 2.18, 48.02], [-3.23, 3.24, 48.09], [-0.74, 2.93, 46.56], [1.3, 4.97, 46.65], [-3.13, 3.36, 45.19], [0.44, 4.16, 45.23], [-1.08, 5.37, 45.23], [1.33, 5.0, 43.83], [-0.77, 2.9, 43.75], [-1.02, 5.47, 42.37], [-1.67, 2.06, 42.37], [-3.18, 3.25, 42.37], [-0.77, 2.9, 40.99], [1.33, 5.0, 40.91], [-3.12, 3.37, 39.53], [0.44, 4.16, 39.53], [-1.07, 5.36, 39.53], [1.33, 5.0, 38.15], [-0.77, 2.9, 38.07], [-1.02, 5.47, 36.69], [-1.67, 2.06, 36.69], [-3.18, 3.25, 36.69], [-0.78, 2.88, 35.32], [1.33, 5.0, 35.16], [-3.09, 3.33, 33.88], [0.43, 4.14, 33.77], [-1.1, 5.35, 33.82], [1.28, 4.93, 32.35], [-0.78, 2.86, 32.43], [-1.02, 5.5, 30.86], [-1.62, 2.14, 30.95], [-3.23, 3.27, 31.09], [-0.66, 3.1, 29.81]], "largest_force_eV_per_A": 0.047}, "notes_on_the_results": {"warnings": ["Spin–orbit coupling may close or invert PbS's gap, so its edges may be out by a few tenths of an eV.", "In the slab of BaTiO₃, the elements' potentials have shifted from the bulk's by amounts that differ by 0.44 eV, and their mean places its edges.", "BaTiO₃'s bare levels, and so the dipole, are those of its partly filled plane, and may be far from a real surface's. So may the line-up, where the crystals hardly bond.", "The joined cell has rearranged, moving an atom of S in PbS by 1.5 Å, and another search could end elsewhere.", "The comparison with measurements had no search of the whole zone, and took every spin–orbit shift from r²SCAN, so it doesn't test how the edges of PbS are found here."]}, "run_times": ["structure search with the learned potential PET-MAD and D3 (169 atoms): 300 s on 16 vCPUs (AMD EPYC).", "r²SCAN+rVV10 potentials and edges of a bulk crystal in our DFT code, 2 runs (2 to 5 atoms): 5 to 8 s each on 16 vCPUs (AMD EPYC, Intel Xeon).", "HSE06 band edges of a bulk crystal in our DFT code, 2 runs (2 to 5 atoms): 6 to 8 s each on 16 vCPUs (AMD EPYC).", "r²SCAN+rVV10 relaxation of a slab in our DFT code, 3 runs (64 to 169 atoms): 36 to 1,026 s each on 16 vCPUs (AMD EPYC).", "r²SCAN+rVV10 single point of a slab in our DFT code, 3 runs (64 to 169 atoms): 26 to 434 s each on 16 vCPUs (AMD EPYC, Intel Xeon).", "HSE06 band edges of PbS, at listed points and over the zone, in our DFT code (2 atoms): 9 s on 16 vCPUs (AMD EPYC).", "HSE06 band edges of PbS over the zone, without and with spin–orbit coupling, each started from r²SCAN, in our DFT code (2 atoms): 54 s on 16 vCPUs (Intel Xeon).", "HSE06 band edges of BaTiO₃, at listed points and over the zone, in our DFT code (5 atoms): 9 s on 16 vCPUs (AMD EPYC)."]}